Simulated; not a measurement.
{"property": "nucleation of a metal on a surface: a small cluster, flat against heaped", "metal": "Ir", "atoms": 3, "substrate": "bare TaC(100)", "series": ["Ir clusters on bare TaC(100), by the number of atoms", "Clusters of 3 atoms on bare TaC(100), by the metal", "Clusters of 3 Ir atoms, by the substrate"], "slab": "The slab was cut from the bulk crystal, with 4 atomic layers. The lowest 2 are held at the bulk's places. Its cell has 104 atoms. ", "method": "Plane-wave PAW DFT, with a dipole correction, a 3×3 k-mesh and 0.15 eV of Gaussian smearing, from which the energies are extrapolated to none. r²SCAN+rVV10 (cutoff 570 eV) chose the structures. RPBE (420 eV) and PBEsol (420 eV) relaxed those again wherever they give a value, with no wider search. All are on r²SCAN+rVV10's lattice. In the DFT code each final energy had a search for lower electronic states with collinear spins, which doesn't try every magnetic order. There is no spin–orbit, zero-point or thermal term, and no vibrations were calculated. The free atom is in each method's lowest state, which needn't be the real atom's.", "search": "The learned potentials PET-MAD-S v1.6.0 and PET-OMat-S v1.0.0 (with D3) and a third one relaxed 370 random, grown and altered starts, and any that split or came within 4.3 Å of its periodic image was dropped. r²SCAN+rVV10 at 450 eV on a 2×2 k-mesh shifted off Γ began to relax 14 of their low structures, and went on with 2, of which 2 had the full settings. A potential also chose some of the relaxations' steps, but every structure here ends on DFT's own forces (at most 0.06 eV/Å, or 0.08 in the other relaxed methods).", "definitions": "A cluster is heaped if an atom sits on top of others, or stands over 1.2 Å above one and clearly further from the slab, so an upright one counts. Any other is called flat, and can be tilted, puckered or even three-dimensional. Either may be a saddle. One under which a bond of the slab has parted counts apart, as reacted. Reactions, alloying and defects weren't searched for. But for their difference, the energies are of the lower of flat and heaped, and a positive binding is a gain.", "known_errors": "This method missed our own marks against measurements. In r²SCAN+rVV10, dimers' binding on metals had a median error of 47% (0.09 eV; always guessing the measured median gives 34%), too strong in 6 of 14, with the right sign in 10 of 11 changes over 0.1 eV. Lone atoms' binding, nearly all on metals, had a median error of 26% (0.53 eV; always guessing the measured median gives 15%), too strong in 21 of 26, with the right sign in 48 of 62 changes over 0.1 eV. Whether the flat cluster of six is the lower gave the observed wetting in 50 of 59 pairs, and wrongly said 'wets' in 9 and 'does not wet' in 0, while guessing that metals alone are wetted gets 50. No nitride, silica or passivated face was among these. A search of twice the effort from another seed, on 25 random pairs of this sort, ended over 0.1 eV lower for 8 of 129 structures and as much higher for 1 (by at most 1.2 eV, or 11% of that one's binding against free atoms). It found 6 forms that the first hadn't, and missed 3. With a denser mesh (and a metal one layer thicker) or a wider sheet, the binding per atom of 12 clusters of four against free atoms moved by at most 0.09 eV (2%). Heaped less flat moved by at most 0.11 eV (10% of its mean size), but for one case whose new search missed the lowest heap, by 2.0 eV.", "energies_eV": {"heaped less flat, for the whole cluster (positive if flat is lower)": {"r²SCAN+rVV10": 1.24, "RPBE": 0.76, "PBEsol": 1.34}, "binding per atom, against lone adatoms": {"r²SCAN+rVV10": 0.73, "RPBE": 0.58, "PBEsol": 0.75}, "binding of the last atom, against a lone adatom": {"r²SCAN+rVV10": 1.1, "RPBE": 0.89, "PBEsol": 1.12}, "energy per atom over the bulk metal": {"r²SCAN+rVV10": 1.17, "RPBE": 0.96, "PBEsol": 1.17}, "binding per atom, against free atoms": {"r²SCAN+rVV10": 6.41, "RPBE": 5.57, "PBEsol": 7.21}}, "agreement_on_the_sign": {"heaped less flat, for the whole cluster (positive if flat is lower)": "all 3 methods agree", "binding per atom, against lone adatoms": "all 3 methods agree"}, "structures_in_r²SCAN+rVV10": {"surface_cell_ang": [[11.35, 0.0], [0.0, 11.35]], "flat": {"shape": "a line", "raised_atoms": 0, "distances_between_neighbours_ang": [2.6, 2.6], "each_atom's_nearest_in_the_slab_ang": ["C 1.93", "C 1.89", "C 1.93"], "heights_over_the_clean_slab's_highest_atom_but_H_ang": [1.72, 1.72, 1.72], "largest_move_of_a_slab_atom_but_H_ang": 0.17, "bader_charge_e": -1.47, "atoms'_Hirshfeld_moments_muB": [0.0, 0.0, 0.0], "moment_of_the_cell_muB": 0.0, "work_function_eV": 3.98, "binding_within_the_cluster_lifted_off_and_frozen_eV": 6.19, "binding_of_that_frozen_cluster_to_the_slab_eV": 13.04, "distance_to_its_periodic_image_ang": 7.6, "atoms_from_its_middle_ang": ["Ir 2.16 -1.45 0.00", "Ir 0.00 0.00 0.00", "Ir -2.16 1.45 0.00"], "nearest_slab_atoms_ang": ["C 0.00 0.00 -1.89", "C 2.66 -1.78 -1.83", "C -2.66 1.78 -1.83", "Ta -0.39 2.28 -1.76", "Ta 0.39 -2.28 -1.76", "Ta -2.26 -0.51 -1.77", "Ta 2.26 0.51 -1.77", "Ta 3.08 -3.97 -1.86", "Ta -3.09 3.97 -1.86", "Ta 4.85 -1.33 -1.86", "Ta -4.86 1.33 -1.86"]}, "heaped": {"shape": "planar", "raised_atoms": 1, "distances_between_neighbours_ang": [2.39, 2.39, 2.71], "each_atom's_nearest_in_the_slab_ang": ["Ta 4.08", "C 1.93", "C 1.93"], "heights_over_the_clean_slab's_highest_atom_but_H_ang": [3.69, 1.72, 1.72], "largest_move_of_a_slab_atom_but_H_ang": 0.19, "bader_charge_e": -1.23, "atoms'_Hirshfeld_moments_muB": [0.0, 0.0, 0.0], "moment_of_the_cell_muB": 0.0, "work_function_eV": 4.26, "binding_within_the_cluster_lifted_off_and_frozen_eV": 7.65, "binding_of_that_frozen_cluster_to_the_slab_eV": 10.34, "distance_to_its_periodic_image_ang": 9.2, "atoms_from_its_middle_ang": ["Ir 0.00 0.00 1.31", "Ir -0.75 -1.13 -0.66", "Ir 0.75 1.13 -0.66"], "nearest_slab_atoms_ang": ["C -0.89 -1.33 -2.57", "C 0.89 1.33 -2.57", "Ta -1.38 0.92 -2.41", "Ta 1.38 -0.92 -2.41", "Ta -3.08 -1.76 -2.46", "Ta 3.08 1.76 -2.46", "Ta -0.44 -3.52 -2.46", "Ta 0.44 3.52 -2.46"]}}, "lone_adatom": {"binding_against_the_free_atom_eV": {"r²SCAN+rVV10": 5.68, "RPBE": 4.99, "PBEsol": 6.46}, "in_r²SCAN+rVV10": {"each_atom's_nearest_in_the_slab_ang": ["C 1.89"], "heights_over_the_clean_slab's_highest_atom_but_H_ang": [1.68], "largest_move_of_a_slab_atom_but_H_ang": 0.18, "bader_charge_e": -0.63, "atoms'_Hirshfeld_moments_muB": [0.0], "moment_of_the_cell_muB": 0.0, "work_function_eV": 3.63}}, "free_atom's_unpaired_electrons": {"r²SCAN+rVV10": 3.0, "RPBE": 3.0, "PBEsol": 3.0}, "bulk_metal_cohesive_energy_eV": {"r²SCAN+rVV10": 7.58, "RPBE": 6.53, "PBEsol": 8.38}, "clean_slab_in_r²SCAN+rVV10": {"work_function_eV": 3.57}, "other_runs": "Those of the lone adatom, the clean slab and the other references are in this pair's record of two atoms, and each smaller cluster's in its own.", "run_times": ["relaxations with a learned potential, and not DFT, 4 runs (107 atoms): 1 to 18 s each on one shared H100.", "search for a cluster's structures on the learned potential PET-MAD-S v1.6.0 (107 atoms): 346 s on 8 vCPUs (AMD EPYC).", "search for a cluster's structures on the learned potential PET-OMat-S v1.0.0 (107 atoms): 393 s on 8 vCPUs (AMD EPYC).", "r²SCAN+rVV10 points of a first look at a cluster, in the DFT code, 8 runs (107 atoms): 246 to 606 s each on 16 vCPUs (AMD EPYC, Intel Xeon).", "r²SCAN+rVV10 points of a first look at a cluster (first steps chosen on PET-OMat-S v1.0.0, corrected to them), in the DFT code, 4 runs (107 atoms): 269 to 468 s each on 16 vCPUs (AMD EPYC, Intel Xeon).", "r²SCAN+rVV10 points of a first look at a cluster (first steps chosen on PET-MAD-S v1.6.0, corrected to them), in the DFT code, 2 runs (107 atoms): 228 to 368 s each on 16 vCPUs (AMD EPYC, Intel Xeon).", "r²SCAN+rVV10 points that relax a cluster, with the search for lower states (first steps chosen on PET-OMat-S v1.0.0, corrected to them), in the DFT code (107 atoms): 830 s on 32 vCPUs (AMD EPYC).", "r²SCAN+rVV10 points that relax a cluster, with the search for lower states, in the DFT code (107 atoms): 1,124 s on 32 vCPUs (AMD EPYC).", "RPBE points that relax a cluster, with the search for lower states (first steps chosen on PET-OMat-S v1.0.0, corrected to them), in the DFT code (107 atoms): 366 s on 32 vCPUs (AMD EPYC).", "PBEsol points that relax a cluster, with the search for lower states (first steps chosen on PET-OMat-S v1.0.0, corrected to them), in the DFT code (107 atoms): 543 s on 32 vCPUs (Intel Xeon).", "r²SCAN+rVV10 single points of a cluster lifted off its slab, with the search for lower states, in the DFT code, 2 runs (3 atoms): 192 to 533 s each on 8 vCPUs (AMD EPYC).", "RPBE points that relax a cluster, with the search for lower states, in the DFT code (107 atoms): 281 s on 32 vCPUs (AMD EPYC).", "PBEsol points that relax a cluster, with the search for lower states, in the DFT code (107 atoms): 273 s on 32 vCPUs (AMD EPYC)."]}